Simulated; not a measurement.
{"reaction": "SiHCl3 + AlI3 → SiCl3I + AlHI2", "what": "Exchange of ligands in the gas: H on Si changes places with I on the Al of AlI3.", "about": "One reaction of two uncharged molecules in the gas. The first is a precursor for atomic layer or chemical vapour deposition, a fragment of one or the product of its earlier exchanges, and the other a co-reactant, etchant, by-product or radical that it may meet. Such reactions run where doses overlap, and are only analogues of those on a surface. The reaction was listed by rule, so the same pair may react faster in another way, and its molecules may never have been made. Each is taken as a monomer, though some, such as BH3 and many of Al's, dimerise. Formulas show which atoms are joined, and no multiple bonds.", "method": {"program": "PySCF 2.15.1, in Gaussian basis sets with density fitting. Elements beyond Kr have scalar-relativistic core potentials, and lighter ones no relativity.", "search": "The learned potential OrbMol-v2 searched each molecule's shapes, conformers and spins. It sought the path from random guesses with the bonds half made, and by drawing the free molecules together, and followed each saddle down on both sides. Isomers of one complex are taken to interconvert freely.", "structures": "The lowest few forms of each molecule and the lowest path's saddles were relaxed in ωB97X-D3(BJ), in def2-TZVP with def2-SVP on C and H. So were that path's intermediates, and the reactants' complex and the deepest one where the potential binds them by over 34 kJ/mol, in one whole spin. That functional also gave the harmonic vibrations (by finite differences), the dipoles, the Mayer bond orders and the Hirshfeld charges, whose free atoms are spherical, spin-restricted Hartree–Fock ones.", "energies": "Single points on those structures in def2-TZVPD, with no counterpoise correction. ωB97M-V is the main method, and each molecule has the spin that is lowest in it. Open shells are unrestricted, and so is a singlet saddle, pair's complex or molecule with a partly filled d shell, where ωB97X-D3(BJ) finds that lower. Those states were tested for stability only in that functional, from which the others start. The d⁰ molecules of Cr, Ru and Os were tested too, unless a doubt says otherwise, but are taken as open shells only where all four functionals prefer that by 8 kJ/mol or more, since exact exchange favours it. Other singlet molecules are restricted and untested. r²SCAN has no exact exchange, and usually puts barriers too low. Spin–orbit coupling is left out, but for the levels of free O, OH and halogen atoms, which are from separate first-order PBE0 runs in our DFT code.", "CCSD(T)": "On restricted Hartree–Fock orbitals with a frozen core, in def2-TZVPP, plus MP2's change on going to def2-QZVPP. It isn't extrapolated to a complete basis. Transition metals' outer s and p shells, and the d shells of Ga to Br and In to I, are correlated in these valence bases with no counterpoise correction, which overbinds their saddles and complexes (by up to 26 kJ/mol, or 39%, in a few tests in MP2).", "thermal_terms": "Ideal gases at 1 bar, of rigid rotors with unscaled harmonic vibrations, each in one conformer. The entropy of modes under about 100 cm⁻¹ is damped by Grimme's formula. All the methods share these terms.", "rates": "Transition-state theory from the free reactants over each saddle, with Eckart's tunnelling. That is in series with their meeting, as hard spheres 5 Å across, and with the products' parting, by detailed balance with such a meeting (or for a single product, with its falling apart at kT/h). They're forward rates, in the limit of high pressure, with any complex in a steady state. An error of 10 kJ/mol changes one eightfold at 300 °C. The shared entropies' error can be tenfold too, and isn't in the spread."}, "known_errors": ["Against measurements on small molecules, ωB97M-V missed three of our five marks. Its reaction enthalpies are off by 7 kJ/mol on average (8%) in 27 cases with no transition metal, which passed, and by 20 (24%) in 14 with one, which missed. Its 16 rates of abstraction are off threefold on average, which passed. Its 12 other rates are off twentyfold, and their changes between like cases by 106%, which missed. The worst are its only two of transition metals: Ti(NMe2)4 with NH3 is ten million times too slow, for no known reason, and Fe(CO)4 with H2, which changes spin, 20,000 times too fast. Its 20 activation energies are off by 7 kJ/mol (42%), which missed. In that order CCSD(T), which lacks that Ti case, is off by 6%, 16%, elevenfold, eightfold and 21%. Four more cases have no calculated rate. Nearly all the rates are of silanes and germanes, and none is of Mo, W, Ru, Rh or Ir, nor of an exchange between centres, a silylation, an addition to an oxo or a transfer of O.", "In 47 random cases with a rate, most of them small, a separate search from other random starts gave one over ten times higher in 1 (2%), by 300,000 times, and over ten times lower in 2.", "DFT refines only the potential's lowest saddle for a stage, unless that fails. "], "molecules": {"SiHCl3": {"spin": "singlet", "reacting_bonds": ["Si–H 1.47 Å, order 0.94"], "charges_e": ["Si +0.35"], "dipole_D": 0.83, "symmetry_number": 3}, "AlI3": {"spin": "singlet", "reacting_bonds": ["Al–I 2.43 Å, order 1.29"], "charges_e": ["Al +0.35"], "dipole_D": 0.01, "symmetry_number": 6}, "SiCl3I": {"spin": "singlet", "reacting_bonds": ["Si–I 2.39 Å, order 1.24"], "charges_e": ["Si +0.29"], "dipole_D": 0.48, "symmetry_number": 3}, "AlHI2": {"spin": "singlet", "reacting_bonds": ["Al–H 1.57 Å, order 0.96"], "charges_e": ["Al +0.41"], "dipole_D": 0.61, "symmetry_number": 2}}, "reaction_enthalpy_at_298_K_kJ_mol": {"ωB97M-V": 69.3, "PW6B95-D3(BJ)": 71.7, "PBE0-D3(BJ)": 70.3, "r²SCAN-D4": 71.6, "CCSD(T)": 75.0, "range": "5.7 kJ/mol, 8% of their mean size", "signs": "agree"}, "of_which_zero_point_kJ_mol": -5.1, "reaction_entropy_at_298_K_J_mol_K": 8.3, "ωB97M-V_reaction_free_energy_at_1_bar_kJ_mol": {"100 °C": 66.0, "200 °C": 64.7, "300 °C": 63.3, "400 °C": 61.8}, "paths": [{"whole_spin": "singlet", "tries": 192, "path": "The lowest found. A lower one may exist.", "stages": [{"imaginary_mode_cm-1": "82i", "enthalpy_over_the_free_reactants_at_298_K_kJ_mol": {"ωB97M-V": 92.7, "PW6B95-D3(BJ)": 77.6, "PBE0-D3(BJ)": 74.3, "r²SCAN-D4": 83.5, "CCSD(T)": 94.7, "range": "20.4 kJ/mol, 24% of their mean size", "signs": "agree"}, "of_which_zero_point_kJ_mol": 1.9, "entropy_at_298_K_J_mol_K": -174.6, "parting": ["Si–H 1.58 Å, order 0.56", "Al–I 2.52 Å, order 0.86"], "forming": ["Si–I 2.78 Å, order 0.60", "Al–H 1.70 Å, order 0.39"], "other_bonds_between_the_two": ["Si–Al 2.95 Å, order 0.17"], "charge_on_the_first_reactants_atoms_e": -0.06, "structure_Å": "Cl 0.00 0.00 0.00; Si 0.92 1.81 0.24; H 1.94 1.25 -0.84; Cl -0.67 2.85 1.04; Cl 2.35 1.91 1.67; Al 2.66 2.09 -2.13; I 1.32 4.07 -1.34; I 5.03 2.17 -1.60; I 1.73 1.00 -4.10"}], "lowest_complexes_found": [{"what": "the reactants' complex", "enthalpy_over_the_free_reactants_at_298_K_kJ_mol": {"ωB97M-V": -29.8, "PW6B95-D3(BJ)": -32.6, "PBE0-D3(BJ)": -31.8, "r²SCAN-D4": -22.2, "range": "10.4 kJ/mol, 36% of their mean size", "signs": "agree"}, "entropy_at_298_K_J_mol_K": -155.0, "parting": ["Si–H 1.46 Å, order 0.93", "Al–I 2.46 Å, order 1.18"], "forming": ["Si–I 3.85 Å, order 0.04", "Al–H 3.24 Å, order 0.00"], "other_bonds_between_the_two": ["Cl–Al 2.48 Å, order 0.42"], "charge_on_the_first_reactants_atoms_e": 0.2}, {"what": "a partly reacted form", "enthalpy_over_the_free_reactants_at_298_K_kJ_mol": {"ωB97M-V": 90.0, "PW6B95-D3(BJ)": 75.8, "PBE0-D3(BJ)": 71.9, "r²SCAN-D4": 83.7, "range": "18.1 kJ/mol, 23% of their mean size", "signs": "agree"}, "entropy_at_298_K_J_mol_K": -167.3, "parting": ["Si–H 1.77 Å, order 0.39", "Al–I 2.61 Å, order 0.66"], "forming": ["Si–I 2.53 Å, order 0.90", "Al–H 1.63 Å, order 0.55"], "other_bonds_between_the_two": ["Si–Al 2.98 Å, order 0.16"], "charge_on_the_first_reactants_atoms_e": -0.12}]}], "rates": {"°C": [100, 200, 300, 400], "log10_rate_constant_cm3_per_molecule_and_s": {"ωB97M-V": [-28.6, -25.9, -24.0, -22.7], "PW6B95-D3(BJ)": [-26.5, -24.2, -22.7, -21.6], "PBE0-D3(BJ)": [-26.1, -23.8, -22.4, -21.3], "r²SCAN-D4": [-27.4, -24.8, -23.2, -22.0], "CCSD(T)": [-28.9, -26.1, -24.2, -22.9], "range": [2.8, 2.3, 1.8, 1.6]}, "ωB97M-V_log10_chance_per_collision": [-19.0, -16.2, -14.5, -13.2], "ωB97M-V_limited_at_300_°C_by": "a saddle", "ωB97M-V_tunnelling_factor_at_the_highest_saddle": [1.0, 1.0, 1.0, 1.0]}, "run_times": ["search over shapes, conformers and spins, with the learned potential OrbMol-v2, 4 runs (4 to 5 atoms): 12 to 15 s each on 4 vCPUs (AMD EPYC).", "ωB97X-D3(BJ) relaxations and vibrations, and single points in four functionals, in PySCF, 3 runs (4 to 5 atoms): 83 to 157 s each on 8 vCPUs (AMD EPYC, Intel Xeon).", "ωB97X-D3(BJ) relaxations and vibrations, and single points in four functionals, in PySCF (4 atoms): 134 s on 4 vCPUs (AMD EPYC).", "search for a reaction's path, with the learned potential OrbMol-v2, 2 runs (9 atoms): 170 to 409 s each on 16 vCPUs (AMD EPYC).", "ωB97X-D3(BJ) saddle search and vibrations, and single points in four functionals, in PySCF, 2 runs (9 atoms): 2,038 to 4,988 s each on 16 vCPUs (AMD EPYC).", "ωB97X-D3(BJ) relaxation of a complex, its vibrations, and single points in four functionals, in PySCF, 2 runs (9 atoms): 760 to 892 s each on 16 vCPUs (AMD EPYC, Intel Xeon).", "CCSD(T) in a triple-zeta basis, and MP2 in that and a quadruple-zeta one, in PySCF (9 atoms): 3,090 s on 32 vCPUs (AMD EPYC).", "CCSD(T) in a triple-zeta basis, and MP2 in that and a quadruple-zeta one, in PySCF (5 atoms): 143 s on 4 vCPUs (AMD EPYC).", "CCSD(T) in a triple-zeta basis, and MP2 in that and a quadruple-zeta one, in PySCF, 3 runs (4 to 5 atoms): 106 to 537 s each on 8 vCPUs (AMD EPYC)."]}